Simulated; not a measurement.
{"property": "segregation of a dopant, solute or vacancy to a planar fault", "host": "GaN", "host_structure": "wurtzite", "fault": "I2 stacking fault on (0 0 0 1)", "guest": "As on a site of N, neutral", "series": ["Guests on sites of N at the I2 stacking fault on (0 0 0 1) in wurtzite GaN"], "definition": "A segregation energy is that of the cell with the guest at a site, less that with it at the reference, 12.6 Å from the fault's middle. A negative one means that the fault binds the guest. The record is for this charge alone, which needn't be the stable one.", "method": "r²SCAN, with plane waves and PAW, in a fixed periodic cell of 240 sites, in which the faults lie 26 Å apart and the guest 11.0 Å from its images. The learned potential PET-MAD, which knows no charge, relaxed 24 starts, with the guest or its neighbours pushed off each site. r²SCAN relaxed every atom, from each ideal site, shaken and without symmetry. The plane waves faded out smoothly about a cutoff of 510 eV, with Gaussian smearing of 0.01 eV, and energies are taken to zero width. The k-mesh was 2×2×1, shifted off Γ. The DFT code's search for lower electronic states ran on each final structure, and included magnetic ones. HSE06 and PBEsol repeated the main sites as single points on r²SCAN's structures, at 480 and 480 eV. The structures were scaled by 1.000 for PBEsol, which brings the pure host to that functional's own volume. There is no spin–orbit coupling, and no vibration or temperature. Neighbours are listed out to 2.37 Å, or to 1.22 times the nearest one's distance if that is more.", "known_errors": "No segregation energy has been checked against a measurement. Wider or longer cells moved ten guests' energies by 0.003 eV (3%) on average, and at most by 0.019. A search with about three times the starts, and harder shakes, changed one of 32 cases drawn at random by over 0.01 eV: an interstitial H, by 0.08. None of those guests had a lone pair.", "segregation_energy_on_the_site_nearest_the_fault's_middle_eV": {"r2SCAN": -0.104, "HSE06": -0.124, "PBEsol": -0.082}, "agreement": "The methods agree on the sign. They span 0.042, or 41% of their mean size.", "sites": [{"height_ang": -0.32, "segregation_energy_eV": {"r2SCAN": -0.104, "HSE06": -0.124, "PBEsol": -0.082}, "r2SCAN": {"without_the_guest": {"stacking": "cubic", "neighbours_ang": "3 Ga at 1.947, 1 Ga at 1.954", "bader_charge_e": -1.66}, "neighbours_ang": "3 Ga at 2.249, 1 Ga at 2.263", "move_off_the_site_ang": 0.02, "bader_charge_e": -1.0, "gap_on_a_mesh_that_misses_the_band_edges_eV": 2.72}}, {"height_ang": 2.27, "segregation_energy_eV": {"r2SCAN": -0.047, "HSE06": -0.059, "PBEsol": -0.035}, "r2SCAN": {"without_the_guest": {"stacking": "cubic", "neighbours_ang": "3 Ga at 1.947, 1 Ga at 1.954", "bader_charge_e": -1.66}, "neighbours_ang": "4 Ga at 2.252", "move_off_the_site_ang": 0.03, "bader_charge_e": -1.01, "gap_on_a_mesh_that_misses_the_band_edges_eV": 2.77}}, {"height_ang": -2.92, "segregation_energy_eV": {"r2SCAN": -0.052}, "r2SCAN": {"without_the_guest": {"stacking": "hexagonal", "neighbours_ang": "3 Ga at 1.946, 1 Ga at 1.952", "bader_charge_e": -1.66}, "neighbours_ang": "3 Ga at 2.249, 1 Ga at 2.267", "move_off_the_site_ang": 0.01, "bader_charge_e": -1.01, "gap_on_a_mesh_that_misses_the_band_edges_eV": 2.65}}, {"height_ang": 4.87, "segregation_energy_eV": {"r2SCAN": 0.006}, "r2SCAN": {"without_the_guest": {"stacking": "hexagonal", "neighbours_ang": "3 Ga at 1.946, 1 Ga at 1.952", "bader_charge_e": -1.67}, "neighbours_ang": "3 Ga at 2.251, 1 Ga at 2.258", "move_off_the_site_ang": 0.02, "bader_charge_e": -1.02, "gap_on_a_mesh_that_misses_the_band_edges_eV": 2.77}}, {"height_ang": -10.69, "segregation_energy_eV": {"r2SCAN": 0.0}, "r2SCAN": {"without_the_guest": {"stacking": "hexagonal", "neighbours_ang": "3 Ga at 1.946, 1 Ga at 1.952", "bader_charge_e": -1.67}, "neighbours_ang": "3 Ga at 2.251, 1 Ga at 2.263", "move_off_the_site_ang": 0.03, "bader_charge_e": -1.02, "gap_on_a_mesh_that_misses_the_band_edges_eV": 2.69}}, {"height_ang": 12.64, "role": "the reference", "stands_at_eV": 0.0, "r2SCAN": {"without_the_guest": {"stacking": "hexagonal", "neighbours_ang": "3 Ga at 1.946, 1 Ga at 1.952", "bader_charge_e": -1.67}, "neighbours_ang": "3 Ga at 2.251, 1 Ga at 2.263", "move_off_the_site_ang": 0.03, "bader_charge_e": -1.02, "gap_on_a_mesh_that_misses_the_band_edges_eV": 2.72}}], "change_in_the_fault's_energy_for_each_percent_of_those_sites_mJ_per_m2": {"about": "It's an estimate for dilute guests spread at random, with no segregation. One part sums the energies on the 4 atomic planes of N nearest the fault, and is uncertain by about 0.4, from the reference alone. The other is from the fault's own stress, as each per cent changes the lattice by +0.253%, taken as alike along all axes.", "r2SCAN": -2.6, "its_parts": {"from_the_sites": -3.6, "from_the_lattice": 1.0}}, "relaxation_volume_at_the_reference_from_the_cell's_pressure_r2SCAN_ang3": 17.3, "clean_fault_r2SCAN": {"energy_mJ_per_m2": 52.3, "expansion_along_the_normal_ang": 0.009, "volume_for_each_site_ang3": 11.38}, "perfect_crystal_r2SCAN": {"space_group": "P6_3mc (186)", "unstrained_cell_to_which_the_indices_refer": {"a_ang": 3.184, "b_ang": 3.184, "c_ang": 5.184, "alpha": 90.0, "beta": 90.0, "gamma": 120.0}, "bulk_modulus_at_fixed_shape_and_sites_GPa": 197, "unstrained_gap_eV": 2.37}, "structures_r2SCAN": {"about": "The atoms are those nearest the guest, in Å from it, with z along the fault's normal.", "cell_ang": [[9.551, -5.514, 0.0], [0.0, 11.029, 0.0], [-1.592, -0.919, 25.93]], "at_a_height_of_-0.32_ang": ["As 0.000 0.000 0.000", "Ga 1.832 1.058 0.764", "Ga 0.000 -2.115 0.764", "Ga -1.832 1.058 0.764", "Ga 0.000 0.000 -2.263", "N -1.642 -0.948 -2.666", "N 1.642 -0.948 -2.666", "N 0.000 1.896 -2.666", "N 3.274 0.007 0.019", "N 1.631 -2.839 0.019", "N -3.274 0.007 0.019", "N 1.643 2.832 0.019", "N -1.631 -2.839 0.019", "N -1.644 2.832 0.019", "N 1.643 0.949 2.698", "N 0.000 -1.897 2.698", "N -1.644 0.949 2.698"], "at_the_reference": ["As 0.000 0.000 0.000", "Ga -1.830 1.056 0.778", "Ga 0.000 -2.113 0.778", "Ga 1.829 1.056 0.778", "Ga 0.000 0.000 -2.263", "Ga 0.000 0.000 3.234", "N 1.641 0.947 -2.667", "N 0.000 -1.895 -2.667", "N -1.641 0.947 -2.667", "N 1.647 2.828 0.029", "N 3.273 0.012 0.029", "N -1.626 -2.841 0.029", "N 1.626 -2.841 0.029", "N -3.273 0.012 0.029", "N -1.647 2.828 0.029", "N -1.640 0.947 2.704", "N 0.000 -1.894 2.705", "N 1.640 0.947 2.705"]}, "run_times": ["r²SCAN relaxation of the perfect crystal, in the DFT code (4 atoms): 12 s on 8 vCPUs (AMD EPYC).", "r²SCAN relaxation of a fault, with single points of it and of the perfect crystal, in the DFT code (20 atoms): 42 s on 16 vCPUs (AMD EPYC).", "a search of a guest's sites and forms on the learned potential PET-MAD (240 atoms): 132 s on 16 vCPUs (Intel Xeon).", "r²SCAN runs of the wide cell without a guest, in the DFT code, 2 runs (240 atoms): 26 to 125 s each on 16 vCPUs (AMD EPYC).", "r²SCAN relaxation and single point of a guest at one site, in the DFT code, 6 runs (240 atoms): 421 to 1,158 s each on 16 vCPUs (AMD EPYC, Intel Xeon).", "HSE06 single points on r²SCAN's structures, in the DFT code (240 atoms): 6,480 s on 32 vCPUs (Intel Xeon).", "PBEsol search for the perfect crystal's volume, in the DFT code (4 atoms): 4 s on 8 vCPUs (AMD EPYC).", "PBEsol single points on r²SCAN's structures, in the DFT code, 3 runs (240 atoms): 267 to 348 s each on 16 vCPUs (Intel Xeon 6975P-C)."]}